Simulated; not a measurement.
{"series": "Adsorption of NF3 on NHx-ended nitrides", "what_changes": "the nitride", "about": "These values are gathered from the members' own records, and the series may have further members that aren't given here. A pair of members is compared in the methods that have both. The methods disagree on it if two put it in opposite orders, each by more than any stated margin, and it's otherwise too close to tell if one is within that margin. Signs are counted likewise. A percentage is null where the mean size is within the margin. Agreement between methods doesn't show that they're right.", "quantities": [{"quantity": "adsorption energy, in eV", "methods_and_checks": ["Plane-wave PAW DFT, with one adsorbate in a periodic slab's cell. A learned potential proposed the poses, r²SCAN+rVV10 relaxed the best, and the other functionals took its lowest structure, which they relaxed again on metals and left as it was elsewhere, so another form may be lower in them. Each value is for the lowest structure found in which the adsorbate stays whole, counted from the clean slab and the free adsorbate, and is negative for binding. A member that reacted in every start, or in effect in its lowest structure, is missing. Reactions weren't searched for and no barrier was calculated, so a member with no remark on a lower product may be only metastable too. Members can also differ in their cell, as each one's coverage shows, and unlike surfaces in their slab's thickness and in how fully they're ended."], "members": [{"member": "AlN(0001), with NH₂ on three in four of the top Al atoms and NH₃ on the rest", "note": "1.0 per nm²; no bond to the surface; its class is unchecked against measurements", "r²SCAN+rVV10": -0.2, "rev-vdW-DF2": -0.14, "RPBE-D3": -0.11, "HSE06-D3": -0.13, "ωB97M-V": -0.19}, {"member": "β-Si₃N₄(0001) with 6.0 NH₂ and 6.0 NH per nm²", "note": "0.7 per nm²; no bond to the surface; its class is unchecked against measurements", "r²SCAN+rVV10": -0.31, "rev-vdW-DF2": -0.2, "RPBE-D3": -0.15, "HSE06-D3": -0.16, "ωB97M-V": -0.28}, {"member": "TiN(111), with a full layer of NH in the places of the next N", "note": "1.1 per nm²; no bond to the surface; the search also met a lower product of a reaction, at -2.99 eV in r²SCAN+rVV10; its class is unchecked against measurements", "r²SCAN+rVV10": -0.2, "rev-vdW-DF2": -0.15}, {"member": "GaN(0001), with NH₂ on three in four of the top Ga atoms and NH₃ on the rest", "note": "1.0 per nm²; no bond to the surface; its class is unchecked against measurements", "r²SCAN+rVV10": -0.2, "rev-vdW-DF2": -0.14, "RPBE-D3": -0.11, "HSE06-D3": -0.12, "ωB97M-V": -0.18}, {"member": "θ-TaN(0001), with a full layer of NH in the places of the next N", "note": "1.1 per nm²; no bond to the surface; the search also met a lower product of a reaction, at -5.03 eV in r²SCAN+rVV10; its class is unchecked against measurements", "r²SCAN+rVV10": -0.2, "rev-vdW-DF2": -0.14}], "agreement": {"margin": 0.05, "all methods": {"on_each_member's_sign": {"agree": 5, "disagree": 0}, "on_each_pair's_order": {"agree": 1, "disagree": 0, "too_close_to_tell": 9}}, "rev-vdW-DF2 against r²SCAN+rVV10": {"on_each_member's_sign": {"agree": 5, "disagree": 0}, "on_each_pair's_order": {"agree": 3, "disagree": 0, "too_close_to_tell": 7}, "mean_difference": 0.068, "mean_absolute_difference_as_percent_of_the_mean_size": 30.6, "mean_absolute_difference_in_changes_between_members_as_percent_of_their_mean_size": null}, "RPBE-D3 against r²SCAN+rVV10": {"on_each_member's_sign": {"agree": 3, "disagree": 0}, "on_each_pair's_order": {"agree": 0, "disagree": 0, "too_close_to_tell": 3}, "mean_difference": 0.113, "mean_absolute_difference_as_percent_of_the_mean_size": 47.9, "mean_absolute_difference_in_changes_between_members_as_percent_of_their_mean_size": 63.6}, "HSE06-D3 against r²SCAN+rVV10": {"on_each_member's_sign": {"agree": 3, "disagree": 0}, "on_each_pair's_order": {"agree": 0, "disagree": 0, "too_close_to_tell": 3}, "mean_difference": 0.1, "mean_absolute_difference_as_percent_of_the_mean_size": 42.3, "mean_absolute_difference_in_changes_between_members_as_percent_of_their_mean_size": 72.7}, "ωB97M-V against r²SCAN+rVV10": {"on_each_member's_sign": {"agree": 3, "disagree": 0}, "on_each_pair's_order": {"agree": 2, "disagree": 0, "too_close_to_tell": 1}, "mean_difference": 0.02, "mean_absolute_difference_as_percent_of_the_mean_size": 8.5, "mean_absolute_difference_in_changes_between_members_as_percent_of_their_mean_size": 18.2}}}]}